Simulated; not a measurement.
{"reaction": "Ni(CH2CHCH2)Cp + SiCl4 → NiCpCl + SiCl3CH2CHCH2", "what": "Exchange of ligands in the gas: CH2CHCH2 on Ni changes places with Cl on the Si of SiCl4.", "abbreviations": {"Cp": "cyclopentadienyl, C5H5", "CH2CHCH2": "allyl"}, "about": "One reaction of two uncharged molecules in the gas. The first is a precursor for atomic layer or chemical vapour deposition, a fragment of one or the product of its earlier exchanges, and the other a co-reactant, etchant, by-product or radical that it may meet. Such reactions run where doses overlap, and are only analogues of those on a surface. The reaction was listed by rule, so the same pair may react faster in another way, and its molecules may never have been made. Each is taken as a monomer, though some, such as BH3 and many of Al's, dimerise. Formulas show which atoms are joined, and no multiple bonds.", "method": {"program": "PySCF 2.15.1, in Gaussian basis sets with density fitting. Elements beyond Kr have scalar-relativistic core potentials, and lighter ones no relativity.", "search": "The learned potential OrbMol-v2 searched each molecule's shapes, conformers and spins. It sought the path from random guesses with the bonds half made, and by drawing the free molecules together, and followed each saddle down on both sides. Isomers of one complex are taken to interconvert freely.", "structures": "The lowest few forms of each molecule and the lowest path's saddles were relaxed in ωB97X-D3(BJ), in def2-TZVP with def2-SVP on C and H. So were that path's intermediates, and the reactants' complex and the deepest one where the potential binds them by over 34 kJ/mol, in one whole spin. That functional also gave the harmonic vibrations (by finite differences), the dipoles, the Mayer bond orders and the Hirshfeld charges, whose free atoms are spherical, spin-restricted Hartree–Fock ones.", "energies": "Single points on those structures in def2-TZVPD, with no counterpoise correction. ωB97M-V is the main method, and each molecule has the spin that is lowest in it. Open shells are unrestricted, and so is a singlet saddle, pair's complex or molecule with a partly filled d shell, where ωB97X-D3(BJ) finds that lower. Those states were tested for stability only in that functional, from which the others start. The d⁰ molecules of Cr, Ru and Os were tested too, unless a doubt says otherwise, but are taken as open shells only where all four functionals prefer that by 8 kJ/mol or more, since exact exchange favours it. Other singlet molecules are restricted and untested. r²SCAN has no exact exchange, and usually puts barriers too low. Spin–orbit coupling is left out, but for the levels of free O, OH and halogen atoms, which are from separate first-order PBE0 runs in our DFT code.", "CCSD(T)": "On restricted Hartree–Fock orbitals with a frozen core, in def2-TZVPP, plus MP2's change on going to def2-QZVPP. It isn't extrapolated to a complete basis. Transition metals' outer s and p shells, and the d shells of Ga to Br and In to I, are correlated in these valence bases with no counterpoise correction, which overbinds their saddles and complexes (by up to 26 kJ/mol, or 39%, in a few tests in MP2).", "thermal_terms": "Ideal gases at 1 bar, of rigid rotors with unscaled harmonic vibrations, each in one conformer. The entropy of modes under about 100 cm⁻¹ is damped by Grimme's formula. All the methods share these terms.", "rates": "Transition-state theory from the free reactants over each saddle, with Eckart's tunnelling. That is in series with their meeting, as hard spheres 5 Å across, and with the products' parting, by detailed balance with such a meeting (or for a single product, with its falling apart at kT/h). They're forward rates, in the limit of high pressure, with any complex in a steady state. An error of 10 kJ/mol changes one eightfold at 300 °C. The shared entropies' error can be tenfold too, and isn't in the spread."}, "known_errors": ["Against measurements on small molecules, ωB97M-V missed three of our five marks. Its reaction enthalpies are off by 7 kJ/mol on average (8%) in 27 cases with no transition metal, which passed, and by 20 (24%) in 14 with one, which missed. Its 16 rates of abstraction are off threefold on average, which passed. Its 12 other rates are off twentyfold, and their changes between like cases by 106%, which missed. The worst are its only two of transition metals: Ti(NMe2)4 with NH3 is ten million times too slow, for no known reason, and Fe(CO)4 with H2, which changes spin, 20,000 times too fast. Its 20 activation energies are off by 7 kJ/mol (42%), which missed. In that order CCSD(T), which lacks that Ti case, is off by 6%, 16%, elevenfold, eightfold and 21%. Four more cases have no calculated rate. Nearly all the rates are of silanes and germanes, and none is of Mo, W, Ru, Rh or Ir, nor of an exchange between centres, a silylation, an addition to an oxo or a transfer of O.", "In 47 random cases with a rate, most of them small, a separate search from other random starts gave one over ten times higher in 1 (2%), by 300,000 times, and over ten times lower in 2.", "DFT refines only the potential's lowest saddle for a stage, unless that fails. "], "molecules": {"Ni(CH2CHCH2)Cp": {"spin": "singlet", "reacting_bonds": ["Ni–C 1.94 Å, order 0.55; summed over that group's 3 donor atoms, 1.96"], "charges_e": ["Ni +0.10"], "dipole_D": 0.98, "symmetry_number": 1}, "SiCl4": {"spin": "singlet", "reacting_bonds": ["Si–Cl 2.02 Å, order 1.25"], "charges_e": ["Si +0.34"], "dipole_D": 0.01, "symmetry_number": 12}, "NiCpCl": {"spin": "triplet", "reacting_bonds": ["Ni–Cl 2.10 Å, order 1.02"], "charges_e": ["Ni +0.26"], "dipole_D": 4.03, "symmetry_number": 5}, "SiCl3CH2CHCH2": {"spin": "singlet", "reacting_bonds": ["Si–C 1.85 Å, order 1.10"], "charges_e": ["Si +0.36"], "dipole_D": 1.86, "symmetry_number": 1}}, "reaction_enthalpy_at_298_K_kJ_mol": {"ωB97M-V": -7.1, "PW6B95-D3(BJ)": -6.0, "PBE0-D3(BJ)": -9.0, "r²SCAN-D4": 35.9, "CCSD(T)": 50.1, "range": "59.1 kJ/mol, 273% of their mean size", "signs": "differ"}, "of_which_zero_point_kJ_mol": -2.0, "reaction_entropy_at_298_K_J_mol_K": 45.7, "ωB97M-V_reaction_free_energy_at_1_bar_kJ_mol": {"100 °C": -23.3, "200 °C": -26.6, "300 °C": -29.8, "400 °C": -32.7}, "paths": [{"whole_spin": "singlet", "tries": 224, "path": "The lowest found. A lower one may exist.", "stages": [{"saddle_between": "the reactants' complex and the products' complex, by descents in DFT", "imaginary_mode_cm-1": "107i", "enthalpy_over_the_free_reactants_at_298_K_kJ_mol": {"ωB97M-V": 116.7, "PW6B95-D3(BJ)": 114.6, "PBE0-D3(BJ)": 115.8, "r²SCAN-D4": 124.9, "range": "10.3 kJ/mol, 9% of their mean size", "signs": "agree"}, "of_which_zero_point_kJ_mol": 1.9, "entropy_at_298_K_J_mol_K": -170.5, "parting": ["Ni–C 2.11 Å, order 0.42; summed over that group's 3 donor atoms, 0.46", "Si–Cl 3.07 Å, order 0.08"], "forming": ["Ni–Cl 2.16 Å, order 0.89", "Si–C 2.05 Å, order 0.66"], "other_bonds_between_the_two": ["Ni–Si 2.32 Å, order 0.48"], "charge_on_the_first_reactants_atoms_e": 0.28, "structure_Å": "Ni 0.00 0.00 0.00; C -1.31 1.64 -0.15; H -1.69 0.90 0.59; H -1.41 2.58 0.43; C -2.22 1.64 -1.34; H -2.30 0.70 -1.89; C -2.94 2.70 -1.72; H -3.62 2.65 -2.57; H -2.86 3.67 -1.20; C 0.11 -0.28 2.06; H -0.16 0.49 2.78; C -0.75 -1.37 1.62; H -1.80 -1.51 1.90; C -0.05 -2.08 0.67; H -0.42 -2.90 0.05; C 1.29 -1.50 0.55; H 2.07 -1.83 -0.13; C 1.41 -0.47 1.51; H 2.28 0.16 1.69; Cl 0.16 -0.31 -2.13; Si 0.64 2.19 -0.41; Cl 0.30 3.65 -1.80; Cl 0.94 3.12 1.42; Cl 2.57 1.63 -0.89"}], "lowest_complexes_found": [{"what": "the products' complex", "enthalpy_over_the_free_reactants_at_298_K_kJ_mol": {"ωB97M-V": -32.8, "PW6B95-D3(BJ)": -28.3, "PBE0-D3(BJ)": -34.3, "r²SCAN-D4": -30.2, "range": "6.0 kJ/mol, 19% of their mean size", "signs": "agree"}, "entropy_at_298_K_J_mol_K": -169.8, "parting": ["Ni–C 2.02 Å, order 0.62; summed over that group's 3 donor atoms, 1.20", "Si–Cl 4.09 Å, order 0.00"], "forming": ["Ni–Cl 2.17 Å, order 0.86", "Si–C 1.85 Å, order 1.11"], "charge_on_the_first_reactants_atoms_e": 0.25}]}, {"whole_spin": "triplet", "tries": 176, "path": "The lowest found. A lower one may exist.", "stages": [{"saddle_between": "the reactants' complex and the products' complex, by descents on the potential, whose saddle is like this one", "imaginary_mode_cm-1": "226i", "enthalpy_over_the_free_reactants_at_298_K_kJ_mol": {"ωB97M-V": 112.6, "PW6B95-D3(BJ)": 104.1, "PBE0-D3(BJ)": 101.8, "r²SCAN-D4": 140.0, "range": "38.2 kJ/mol, 33% of their mean size", "signs": "agree"}, "of_which_zero_point_kJ_mol": -1.0, "entropy_at_298_K_J_mol_K": -152.5, "parting": ["Ni–C 2.02 Å, order 0.76; summed over that group's 3 donor atoms, 0.97", "Si–Cl 2.08 Å, order 1.03"], "forming": ["Ni–Cl 2.56 Å, order 0.27", "Si–C 2.63 Å, order 0.34"], "charge_on_the_first_reactants_atoms_e": 0.0, "spin_on_them": 1.9, "structure_Å": "Ni 0.00 0.00 0.00; C -1.57 -1.14 0.58; H -1.25 -1.77 1.42; H -1.86 -1.71 -0.30; C -2.45 -0.06 0.92; H -2.99 0.39 0.07; C -2.62 0.56 2.14; H -2.27 0.07 3.05; H -3.41 1.31 2.24; C 1.45 -0.97 -1.32; H 1.71 -2.03 -1.24; C 0.41 -0.42 -2.12; H -0.27 -0.98 -2.76; C 0.39 0.99 -1.91; H -0.31 1.69 -2.36; C 1.43 1.31 -0.98; H 1.66 2.31 -0.61; C 2.08 0.10 -0.62; H 2.90 0.01 0.09; Cl 0.44 0.72 2.42; Si -0.76 2.41 2.29; Cl -1.82 2.85 3.96; Cl -1.51 2.98 0.48; Cl 0.77 3.81 2.43"}]}], "rates": {"whole_spin": "triplet", "°C": [100, 200, 300, 400], "log10_rate_constant_cm3_per_molecule_and_s": {"ωB97M-V": [-30.3, -26.9, -24.7, -23.1], "PW6B95-D3(BJ)": [-29.1, -26.0, -23.9, -22.5], "PBE0-D3(BJ)": [-28.8, -25.7, -23.7, -22.3], "r²SCAN-D4": [-34.1, -29.9, -27.2, -25.3], "range": [5.3, 4.2, 3.5, 3.0]}, "ωB97M-V_log10_chance_per_collision": [-20.7, -17.4, -15.2, -13.7], "ωB97M-V_limited_at_300_°C_by": "a saddle", "ωB97M-V_tunnelling_factor_at_the_highest_saddle": [1.0, 1.0, 1.0, 1.0]}, "doubts": ["Some of these results are doubtful; see the notes after them."], "notes_on_the_results": {"doubts": ["CCSD(T) is unsure for Ni(CH2CHCH2)Cp, whose T1 diagnostic is 0.048.", "On the potential the singlet saddle's descent towards the reactants stops in a strained form, about 83 kJ/mol over them. The way between the two wasn't sought, so the barrier may be higher.", "The rate is the triplet path's, which the reactants in their lowest spins can reach only by a change of spin. That crossing wasn't calculated, and can make it far slower.", "The singlet path, which the reactants enter with no crossing, gives a log10 rate constant of -25.8 at 300 °C in ωB97M-V, which is what would remain if they never crossed on the way in."]}, "run_times": ["search over shapes, conformers and spins, with the learned potential OrbMol-v2, 4 runs (5 to 19 atoms): 10 to 191 s each on 4 vCPUs (AMD EPYC, Intel Xeon).", "ωB97X-D3(BJ) relaxations and vibrations, and single points in four functionals, in PySCF, 4 runs (5 to 19 atoms): 105 to 1,217 s each on 8 vCPUs (AMD EPYC, Intel Xeon).", "search for a reaction's path, with the learned potential OrbMol-v2, 4 runs (24 atoms): 832 to 1,874 s each on 16 vCPUs (AMD EPYC).", "ωB97X-D3(BJ) saddle search and vibrations, and single points in four functionals, in PySCF, 2 runs (24 atoms): 7,234 to 10,198 s each on 16 vCPUs (AMD EPYC).", "ωB97X-D3(BJ) relaxation of a complex, its vibrations, and single points in four functionals, in PySCF (24 atoms): 5,584 s on 16 vCPUs (AMD EPYC).", "CCSD(T) in a triple-zeta basis, and MP2 in that and a quadruple-zeta one, in PySCF, 2 runs (12 to 19 atoms): 6,221 to 7,121 s each on 32 vCPUs (AMD EPYC).", "CCSD(T) in a triple-zeta basis, and MP2 in that and a quadruple-zeta one, in PySCF (5 atoms): 164 s on 8 vCPUs (AMD EPYC).", "CCSD(T) in a triple-zeta basis, and MP2 in that and a quadruple-zeta one, in PySCF (12 atoms): 1,025 s on 16 vCPUs (AMD EPYC)."]}